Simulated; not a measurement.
{"formula": "Ba3Y2TcO9", "space_group": "P-3m1", "property": "phonon spectrum", "method": {"name": "harmonic phonons by finite displacements in r²SCAN", "program": "Our DFT code for the forces and phonopy 4.13 for the interpolation, with our own scripts for the force constants and sums", "known_error": "In our tests of r²SCAN, 11 of 136 crystals with a measured structure had an imaginary mode, and in 7 crystals whose lowest mode was at 20i to 73i cm⁻¹, VASP's lay within 9 cm⁻¹ of it."}, "notes": ["The force constants are from frozen waves at 4 distinct wavevectors, on a superlattice that is at least 12 Å across.", "The electrons are smeared by 0.15 eV, which weakens any anomaly that comes from the Fermi surface.", "The zone's boundary is listed only where a wave doubles the cell.", "The k-points can move a metal's low modes far: in our tests a denser mesh raised one by half in one metal, and made a large imaginary one real in another.", "The spectrum is that of this magnetic state, and weak moments that the real metal lacks could hide an instability.", "The dispersion's lines are in the reciprocal axes of the conventional cell, and run from Γ up to the wave that doubles the primitive cell. A point with * is interpolated, which is least sure for the lowest branches, and can make a real mode imaginary.", "A negative frequency is an imaginary one.", "The remaining notes are on the crystal's structure and ground state.", "Without a U, r²SCAN can turn an insulating oxide or halide with moments into a metal.", "r²SCAN can give a metal moments that are too large, or that the real one lacks, and can choose the wrong order."], "caution": "Some of these results are doubtful; see the notes after them.", "values": {"has_imaginary_modes": true, "most_imaginary_frequency_cm-1": -471, "most_imaginary_at": "L", "highest_frequency_cm-1": 775, "optical_frequencies_at_gamma_cm-1": [-90, -2, -2, 65, 66, 66, 74, 76, 76, 77, 77, 82, 91, 93, 93, 186, 186, 191, 191, 197, 204, 229, 229, 258, 266, 280, 280, 343, 343, 347, 347, 354, 385, 420, 420, 550, 550, 551, 574, 574, 762, 773], "frequencies_at_zone_boundary_cm-1": {"L": [-471, 34, 56, 61, 61, 65, 67, 69, 72, 74, 77, 84, 103, 105, 113, 125, 136, 146, 166, 180, 196, 200, 205, 207, 214, 224, 242, 259, 261, 288, 294, 303, 350, 360, 389, 394, 420, 444, 545, 545, 571, 571, 576, 685, 746], "M": [-468, -73, 56, 58, 61, 62, 67, 67, 70, 70, 85, 110, 110, 116, 117, 130, 144, 156, 157, 167, 196, 198, 200, 206, 216, 226, 228, 236, 262, 277, 279, 316, 347, 361, 365, 394, 413, 426, 542, 560, 560, 561, 571, 729, 730], "A": [-113, -100, -100, 50, 50, 63, 63, 73, 76, 76, 86, 87, 93, 93, 101, 111, 111, 153, 154, 166, 166, 193, 215, 215, 227, 227, 239, 239, 273, 277, 345, 345, 347, 356, 356, 396, 419, 419, 561, 561, 566, 566, 587, 718, 775]}, "dispersion_cm-1": {"(ζ, 0, 0)": {"ζ = 0": [-90, -2, -2, 0, 0, 0, 65, 66, 66, 74, 76, 76, 77, 77, 82, 91, 93, 93, 186, 186, 191, 191, 197, 204, 229, 229, 258, 266, 280, 280, 343, 343, 347, 347, 354, 385, 420, 420, 550, 550, 551, 574, 574, 762, 773], "ζ = 1/4*": [-251, -73, 31, 47, 62, 67, 68, 69, 71, 74, 79, 85, 91, 99, 106, 107, 118, 127, 128, 148, 184, 184, 207, 216, 232, 236, 243, 252, 259, 276, 287, 325, 342, 361, 367, 379, 397, 408, 552, 555, 568, 574, 586, 725, 758], "ζ = 1/2": [-468, -73, 56, 58, 61, 62, 67, 67, 70, 70, 85, 110, 110, 116, 117, 130, 144, 156, 157, 167, 196, 198, 200, 206, 216, 226, 228, 236, 262, 277, 279, 316, 347, 361, 365, 394, 413, 426, 542, 560, 560, 561, 571, 729, 730]}, "(ζ, ζ, 0)": {"ζ = 0": [-90, -2, -2, 0, 0, 0, 65, 66, 66, 74, 76, 76, 77, 77, 82, 91, 93, 93, 186, 186, 191, 191, 197, 204, 229, 229, 258, 266, 280, 280, 343, 343, 347, 347, 354, 385, 420, 420, 550, 550, 551, 574, 574, 762, 773], "ζ = 1/3*": [-321, -321, 40, 55, 55, 64, 66, 66, 71, 74, 76, 76, 87, 87, 129, 129, 136, 165, 178, 178, 182, 198, 198, 205, 209, 209, 243, 243, 247, 280, 306, 306, 339, 345, 345, 357, 413, 413, 540, 550, 550, 562, 569, 744, 744], "ζ = 1/2": [-468, -73, 56, 58, 61, 62, 67, 67, 70, 70, 85, 110, 110, 116, 117, 130, 144, 156, 157, 167, 196, 198, 200, 206, 216, 226, 228, 236, 262, 277, 279, 316, 347, 361, 365, 394, 413, 426, 542, 560, 560, 561, 571, 729, 730]}, "(0, 0, ζ)": {"ζ = 0": [-90, -2, -2, 0, 0, 0, 65, 66, 66, 74, 76, 76, 77, 77, 82, 91, 93, 93, 186, 186, 191, 191, 197, 204, 229, 229, 258, 266, 280, 280, 343, 343, 347, 347, 354, 385, 420, 420, 550, 550, 551, 574, 574, 762, 773], "ζ = 1/4*": [-104, -77, -77, 34, 34, 58, 67, 67, 75, 75, 76, 84, 86, 86, 87, 106, 106, 115, 178, 178, 191, 195, 195, 195, 235, 235, 258, 258, 264, 273, 344, 344, 347, 353, 353, 393, 420, 420, 555, 555, 567, 571, 571, 740, 775], "ζ = 1/2": [-113, -100, -100, 50, 50, 63, 63, 73, 76, 76, 86, 87, 93, 93, 101, 111, 111, 153, 154, 166, 166, 193, 215, 215, 227, 227, 239, 239, 273, 277, 345, 345, 347, 356, 356, 396, 419, 419, 561, 561, 566, 566, 587, 718, 775]}}, "density_of_states": {"bin_width_cm-1": 40, "percent_of_modes": [1, 18, 10, 7, 8, 10, 7, 3, 6, 6, 3, 0, 0, 5, 6, 0, 0, 2, 2, 0], "percent_imaginary": 5.6}, "mean_frequency_cm-1": null, "zero_point_energy_meV_per_atom": null, "vibrational_entropy_J_per_K_mol_atoms": null, "isochoric_heat_capacity_J_per_K_mol_atoms": null}, "structure": {"cell": {"a": 6.026, "c": 7.335}, "sites": [["Ba", "1a", 0, 0, 0], ["Ba", "2d", "1/3", "2/3", 0.317], ["Y", "2d", "1/3", "2/3", 0.8278], ["Tc", "1b", 0, 0, 0.5], ["O", "3e", 0.5, 0, 0], ["O", "6i", 0.1517, 0.8483, 0.6476]], "relaxed_in": "r²SCAN", "starting_structure": "a guess, made by putting other elements into another crystal's structure, and relaxing or resizing it with learned potentials"}, "ground_state": {"method": "r²SCAN", "program": "our DFT code", "energy_above_hull_meV_per_atom": 9, "magnetic_order": "ferromagnetic", "kind_of_order_is_decided_in_this_method": false}, "notes_on_the_results": {"notes": ["The imaginary modes weren't calculated again with more k-points, although too few can make one where the bands are steep.", "There are imaginary modes at 4 of the 4 wavevectors that were calculated. The lowest calculated mode is 471i cm⁻¹ at L. It has 94% of its kinetic energy on O. O moves furthest. So in r²SCAN the crystal would distort at 0 K, but that functional can invent such a mode in a magnetic metal. In our test it gave a stable ferromagnet (hcp Co) a mode of about 250i cm⁻¹ in two codes, where PBEsol has a real one at 266 cm⁻¹.", "The sums over the modes don't count as values, since they need every mode to be real. With every imaginary mode, which is 5.6% of all, taken as a real one of the same size, the sums over the zone give a mean frequency of 256 cm⁻¹, a zero-point energy of 47.7 meV per atom, and at 298 K an entropy of 29.2 and a heat capacity of 21.2 J/(K·mol of atoms). The lowest gap in the spectrum runs from 445 to 540 cm⁻¹.", "It's calculated as a metal, without LO–TO splitting, so if the real crystal has a gap, the top of each band of modes may be too low.", "The forces are those of its calculated ferromagnetic order at 0 K.", "The remaining notes are on the crystal's structure and ground state.", "The magnetic order is undecided, since the lowest states are too close to rank with confidence.", "The Tc ions lie on a symmetry axis and, by a rough count from the net moment, may have their d level partly filled. Uniform strains that split it led to no clearly lower state, but no run started from a Jahn–Teller distortion that alternates from ion to ion. So r²SCAN could have missed a gap that needs such a distortion, or an order of the orbitals or charges."]}, "run_times": {"this_property": ["Our DFT code, r²SCAN single point (15 atoms, 144 k-points, spin-polarised): 30 s on 4 vCPUs (AMD EPYC).", "Our DFT code, r²SCAN single point, 56 runs (spin-polarised): from 15 s (15 atoms, 144 k-points) to 2.4 min (30 atoms, 72 k-points) on 16 vCPUs, summing to 59 min.", "phonopy, phonon spectrum and thermal properties from given force constants (15 atoms): 2 s on 4 vCPUs (AMD EPYC).", "phonopy, phonon density of states from given force constants (15 atoms): 2 s on 4 vCPUs (AMD EPYC).", "phonopy, phonon dispersion from given force constants (15 atoms): 2 s on 4 vCPUs (AMD EPYC).", "Together these used 16 vCPU-hours."]}}